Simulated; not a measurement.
{"reaction": "In(CH3)3 + F → In(CH2)(CH3)2 + HF", "what": "Abstraction in the gas: F takes H from C.", "about": "One reaction of two uncharged molecules in the gas. The first is a precursor for atomic layer or chemical vapour deposition, a fragment of one or the product of its earlier exchanges, and the other a co-reactant, etchant, by-product or radical that it may meet. Such reactions run where doses overlap, and are only analogues of those on a surface. The reaction was listed by rule, so the same pair may react faster in another way, and its molecules may never have been made. Each is taken as a monomer, though some, such as BH3 and many of Al's, dimerise. Formulas show which atoms are joined, and no multiple bonds.", "method": {"program": "PySCF 2.15.1, in Gaussian basis sets with density fitting. Elements beyond Kr have scalar-relativistic core potentials, and lighter ones no relativity.", "search": "The learned potential OrbMol-v2 searched each molecule's shapes, conformers and spins. It sought the path from random guesses with the bonds half made, and by drawing the free molecules together, and followed each saddle down on both sides. Isomers of one complex are taken to interconvert freely.", "structures": "The lowest few forms of each molecule and the lowest path's saddles were relaxed in ωB97X-D3(BJ), in def2-TZVP with def2-SVP on C and H. So were that path's intermediates, and the reactants' complex and the deepest one where the potential binds them by over 34 kJ/mol, in one whole spin. That functional also gave the harmonic vibrations (by finite differences), the dipoles, the Mayer bond orders and the Hirshfeld charges, whose free atoms are spherical, spin-restricted Hartree–Fock ones.", "energies": "Single points on those structures in def2-TZVPD, with no counterpoise correction. ωB97M-V is the main method, and each molecule has the spin that is lowest in it. Open shells are unrestricted, and so is a singlet saddle, pair's complex or molecule with a partly filled d shell, where ωB97X-D3(BJ) finds that lower. Those states were tested for stability only in that functional, from which the others start. The d⁰ molecules of Cr, Ru and Os were tested too, unless a doubt says otherwise, but are taken as open shells only where all four functionals prefer that by 8 kJ/mol or more, since exact exchange favours it. Other singlet molecules are restricted and untested. r²SCAN has no exact exchange, and usually puts barriers too low. Spin–orbit coupling is left out, but for the levels of free O, OH and halogen atoms, which are from separate first-order PBE0 runs in our DFT code.", "CCSD(T)": "On restricted Hartree–Fock orbitals with a frozen core, in def2-TZVPP, plus MP2's change on going to def2-QZVPP. It isn't extrapolated to a complete basis. Transition metals' outer s and p shells, and the d shells of Ga to Br and In to I, are correlated in these valence bases with no counterpoise correction, which overbinds their saddles and complexes (by up to 26 kJ/mol, or 39%, in a few tests in MP2).", "thermal_terms": "Ideal gases at 1 bar, of rigid rotors with unscaled harmonic vibrations, each in one conformer. The entropy of modes under about 100 cm⁻¹ is damped by Grimme's formula. All the methods share these terms.", "rates": "Transition-state theory from the free reactants over each saddle, with Eckart's tunnelling. That is in series with their meeting, as hard spheres 5 Å across, and with the products' parting, by detailed balance with such a meeting (or for a single product, with its falling apart at kT/h). They're forward rates, in the limit of high pressure, with any complex in a steady state. An error of 10 kJ/mol changes one eightfold at 300 °C. The shared entropies' error can be tenfold too, and isn't in the spread."}, "known_errors": ["Against measurements on small molecules, ωB97M-V missed three of our five marks. Its reaction enthalpies are off by 7 kJ/mol on average (8%) in 27 cases with no transition metal, which passed, and by 20 (24%) in 14 with one, which missed. Its 16 rates of abstraction are off threefold on average, which passed. Its 12 other rates are off twentyfold, and their changes between like cases by 106%, which missed. The worst are its only two of transition metals: Ti(NMe2)4 with NH3 is ten million times too slow, for no known reason, and Fe(CO)4 with H2, which changes spin, 20,000 times too fast. Its 20 activation energies are off by 7 kJ/mol (42%), which missed. In that order CCSD(T), which lacks that Ti case, is off by 6%, 16%, elevenfold, eightfold and 21%. Four more cases have no calculated rate. Nearly all the rates are of silanes and germanes, and none is of Mo, W, Ru, Rh or Ir, nor of an exchange between centres, a silylation, an addition to an oxo or a transfer of O.", "In 47 random cases with a rate, most of them small, a separate search from other random starts gave one over ten times higher in 1 (2%), by 300,000 times, and over ten times lower in 2.", "DFT refines only the potential's lowest saddle for a stage, unless that fails. "], "molecules": {"In(CH3)3": {"spin": "singlet", "reacting_bonds": ["C–H 1.10 Å, order 0.95"], "charges_e": ["In +0.60", "C -0.31"], "dipole_D": 0.01, "symmetry_number": 6}, "F": {"spin": "doublet", "dipole_D": 0.0, "symmetry_number": 1}, "In(CH2)(CH3)2": {"spin": "doublet", "charges_e": ["In +0.58"], "dipole_D": 0.05, "symmetry_number": 2}, "HF": {"spin": "singlet", "reacting_bonds": ["F–H 0.93 Å, order 0.97"], "charges_e": ["F -0.22"], "dipole_D": 1.9, "symmetry_number": 1}}, "reaction_enthalpy_at_298_K_kJ_mol": {"ωB97M-V": -141.7, "PW6B95-D3(BJ)": -140.7, "PBE0-D3(BJ)": -141.7, "r²SCAN-D4": -153.7, "CCSD(T)": -148.8, "range": "13.0 kJ/mol, 9% of their mean size", "signs": "agree"}, "of_which_zero_point_kJ_mol": -9.0, "reaction_entropy_at_298_K_J_mol_K": 20.7, "ωB97M-V_reaction_free_energy_at_1_bar_kJ_mol": {"100 °C": -149.8, "200 °C": -152.6, "300 °C": -155.5, "400 °C": -158.4}, "paths": [{"whole_spin": "doublet", "tries": 312, "path": "The lowest found. A lower one may exist.", "stages": [{"saddle_between": "the reactants' complex and the products' complex, by descents in DFT", "imaginary_mode_cm-1": "607i", "enthalpy_over_the_free_reactants_at_298_K_kJ_mol": {"ωB97M-V": -160.6, "PW6B95-D3(BJ)": -161.9, "PBE0-D3(BJ)": -167.6, "r²SCAN-D4": -194.5, "CCSD(T)": -163.0, "range": "33.9 kJ/mol, 20% of their mean size", "signs": "agree"}, "of_which_zero_point_kJ_mol": -8.9, "entropy_at_298_K_J_mol_K": -128.5, "parting": ["C–H 1.47 Å, order 0.44"], "forming": ["F–H 1.12 Å, order 0.53"], "other_bonds_between_the_two": ["In–F 2.31 Å, order 0.30"], "charge_on_the_first_reactants_atoms_e": 0.25, "spin_on_them": 0.95, "structure_Å": "In 0.00 0.00 0.00; C -1.43 -1.40 0.72; H -2.16 -0.87 1.34; H -1.95 -1.91 -0.09; H -0.93 -2.16 1.35; C 0.98 1.06 1.80; H 0.81 0.66 2.82; H -0.12 1.79 1.16; H 1.99 1.47 1.70; C 1.14 0.36 -1.76; H 1.81 -0.49 -1.98; H 0.48 0.51 -2.62; H 1.75 1.26 -1.62; F -0.95 2.06 0.47"}], "lowest_complexes_found": [{"what": "the reactants' complex", "enthalpy_over_the_free_reactants_at_298_K_kJ_mol": {"ωB97M-V": -262.5, "PW6B95-D3(BJ)": -265.3, "PBE0-D3(BJ)": -260.5, "r²SCAN-D4": -290.8, "range": "30.3 kJ/mol, 11% of their mean size", "signs": "agree"}, "entropy_at_298_K_J_mol_K": -105.2, "parting": ["C–H 1.09 Å, order 0.95"], "forming": ["F–H 2.60 Å, order 0.00"], "other_bonds_between_the_two": ["In–F 2.00 Å, order 0.75"], "charge_on_the_first_reactants_atoms_e": 0.42, "spin_on_them": 0.99}]}], "rates": {"°C": [100, 200, 300, 400], "log10_rate_constant_cm3_per_molecule_and_s": {"ωB97M-V": [-9.3, -9.2, -9.2, -9.1], "PW6B95-D3(BJ)": [-9.3, -9.2, -9.2, -9.1], "PBE0-D3(BJ)": [-9.3, -9.2, -9.2, -9.1], "r²SCAN-D4": [-9.3, -9.2, -9.2, -9.1], "CCSD(T)": [-9.3, -9.2, -9.2, -9.1], "range": [0.0, 0.0, 0.0, 0.0]}, "ωB97M-V_log10_chance_per_collision": [0.0, 0.0, 0.0, 0.0], "ωB97M-V_limited_at_300_°C_by": "the reactants' meeting, so this is only a ceiling, and the need to line up can make the real rate far lower", "ωB97M-V_tunnelling_factor_at_the_highest_saddle": [1.0, 1.0, 1.0, 1.0]}, "doubts": ["Some of these results are doubtful; see the notes after them."], "notes_on_the_results": {"doubts": ["Its highest saddle lies below the free reactants in electronic energy, where transition-state theory overstates the rate. No barrier was sought on the way into the complex before it.", "At 100 °C and 1 bar a complex's free energy in ωB97M-V is 73 kJ/mol under both the free reactants' and the products'. So once collisions have cooled it the pair can be held there, and the products may come far more slowly than this rate, which counts only free reactants."]}, "run_times": ["search over shapes, conformers and spins, with the learned potential OrbMol-v2, 3 runs (2 to 13 atoms): 12 to 28 s each on 4 vCPUs (AMD EPYC).", "ωB97X-D3(BJ) relaxations and vibrations, and single points in four functionals, in PySCF, 4 runs (1 to 13 atoms): 7 to 633 s each on 4 vCPUs (AMD EPYC, Intel Xeon).", "search for a reaction's path, with the learned potential OrbMol-v2, 2 runs (14 atoms): 281 to 807 s each on 16 vCPUs (AMD EPYC).", "ωB97X-D3(BJ) saddle search and vibrations, and single points in four functionals, in PySCF (14 atoms): 1,279 s on 8 vCPUs (AMD EPYC).", "ωB97X-D3(BJ) relaxation of a complex, its vibrations, and single points in four functionals, in PySCF (14 atoms): 629 s on 8 vCPUs (AMD EPYC).", "CCSD(T) in a triple-zeta basis, and MP2 in that and a quadruple-zeta one, in PySCF, 2 runs (12 to 14 atoms): 2,367 to 6,275 s each on 16 vCPUs (AMD EPYC).", "CCSD(T) in a triple-zeta basis, and MP2 in that and a quadruple-zeta one, in PySCF (13 atoms): 517 s on 8 vCPUs (AMD EPYC).", "CCSD(T) in a triple-zeta basis, and MP2 in that and a quadruple-zeta one, in PySCF, 2 runs (1 to 2 atoms): 4 to 5 s each on 4 vCPUs (AMD EPYC, Intel Xeon)."]}